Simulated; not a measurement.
{"formula": "RaSbO2I", "space_group": "Cmcm", "property": "effective masses", "method": {"name": "r²SCAN+rVV10 without spin–orbit coupling or phonons, as the bare bands' conductivity masses, averaged over each edge's carriers at 300 K", "program": "The DFT code and BoltzTraP2 26.3.1", "known_error": "In our tests against HSE06 with spin–orbit coupling, r²SCAN's mean masses were 8% off for the electrons of 12 semiconductors and 13% off for the holes of nine, which were mostly too light."}, "notes": ["A carrier's mass is the harmonic mean over directions.", "The distance to the next band is the least at one k-point, among the states within 0.1 eV of the edge.", "Spin–orbit coupling on its heavy atoms can change the masses markedly.", "Values are capped at 50 mₑ. A heavier mass is only rough, and the interpolation's noise can make it far too light.", "Coordinates of k are in the reciprocal axes of the conventional cell.", "The remaining notes are on the crystal's structure and ground state.", "Nearly all the compounds of Ra from which the hull is built are copies of like elements' compounds, so a missing competing phase is likelier than usual.", "The gap in r²SCAN+rVV10 is typically 20 to 30% too narrow, by our tests."], "values": {"electron_mass_mₑ": 0.73, "electron_masses_by_direction_mₑ": {"along c": 0.57, "along a": 0.82, "along b": 0.9}, "electron_density_of_states_mass_mₑ": 1.1, "effective_density_of_conduction_states_at_300_K_per_cm3": 3e+19, "conduction_bottom_at": "near k = (0.32, 0, 0)", "distance_to_the_next_conduction_band_eV": 0.88, "hole_mass_mₑ": 2.9, "hole_masses_by_direction_mₑ": {"along a": 1.9, "along c": 2.0, "along b": "over 50"}, "hole_density_of_states_mass_mₑ": 4.7, "effective_density_of_valence_states_at_300_K_per_cm3": 2.6e+20, "valence_top_at": "near k = (0.48, 0, 0)", "distance_to_the_next_valence_band_eV": 0.78}, "structure": {"cell": {"a": 6.143, "b": 14.817, "c": 5.649}, "sites": [["Ra", "4c", 0, 0.1095, 0.25], ["Sb", "4c", 0, 0.4401, 0.25], ["O", "8e", 0.2916, 0, 0], ["I", "4c", 0, 0.7461, 0.25]], "relaxed_in": "r²SCAN+rVV10", "starting_structure": "a guess, made by putting other elements into another crystal's structure, with its cell estimated from like compounds, by learned potentials and a fit to DFT's volumes"}, "ground_state": {"method": "r²SCAN+rVV10", "program": "dft", "energy_above_hull_meV_per_atom": 0, "magnetic_order": "none"}, "notes_on_the_results": {"notes": ["Holes, whose edge lies at a point near k = (0.48, 0, 0): 1.87 mₑ along a, 1.98 along c and 86 along b, with a harmonic mean of 2.86. Their density-of-states mass, with all bands and valleys, is 4.73 mₑ. At the edge's own wavevector, the next band lies 1.33 eV lower. Among the states within 0.1 eV of the edge, that vertical distance falls to about 0.78 eV."]}, "run_times": {"this_property": ["r²SCAN+rVV10 single point with band energies (10 atoms, 36 k-points, bands at 42 k-points): 20 s on 4 vCPUs (AMD EPYC).", "r²SCAN+rVV10 single point with band energies, 4 runs (10 atoms, 36 k-points): from 12 s (bands at 215 k-points) to 41 s (bands at 320 k-points) on 16 vCPUs, summing to 96 s.", "BoltzTraP2, band interpolation and Boltzmann transport (10 atoms, 3 bands, 488 irreducible k-points): 4 s on 4 vCPUs (AMD EPYC).", "Together these used 27 vCPU-minutes."]}}